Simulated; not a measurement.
{"material": "P2₁/c ZnAs₂(100) on R-3m NaInS₂(10-14)", "family": "junctions of semiconductors and insulators", "design": {"substrate": "NaInS2", "film": "ZnAs2", "fit": 1}, "method": "One abrupt interface between two stoichiometric slabs in vacuum, at 0 K, with the film strained to the substrate. Indices are on the axes of each space group's standard setting. Each crystal was relaxed beforehand in r²SCAN+rVV10 in VASP. The learned potential PET-MAD ranked its faces and endings, and with D3 chose the arrangement, and but for magnetic metals and some other magnets set the film's thinning and inner displacements and each slab's far face, which DFT holds as they are. r²SCAN+rVV10 in our DFT code (PAW, 480 eV, dipole correction) relaxed up to 6 Å on each side of the interface, and the same atoms of each slab alone, for up to three pairs of endings. The values are those of the pair with the highest work of separation less the cost of its two cuts, which is the potential's less what the bare slabs gain in DFT. Band edges are those of the unstrained bulk crystals in HSE06, plus any spin–orbit shift from r²SCAN in VASP, lined up by the atoms' potentials in each slab's middle, and followed to the interface along any field there.", "check_against_measurements": {"summary": "The valence offsets were compared with published measurements on 103 pairs, whatever face was measured, and the conduction offsets on 40, many of them derived from measured gaps. They were 0.91 and 0.93 eV off (root mean square). Half of the valence offsets were within 0.38 eV, but 19 missed by over 1 eV, and the worst by 3.9 eV. Sorted afterwards, those with a face that is said to be made neutral by a partly filled plane, or with a warning of a field, did no better than predicting no change, and those with a gap of over 6 eV were about 1.2 eV off. The work and the dipole are unchecked. About a fifth of the library was added after this comparison: most of its magnets, ordered alloys and semimetals, every crystal of over 24 atoms, and those with Pr, Nd or a noble gas.", "properties": {"valence offset": {"bar": "missed, with a mean error in a change of 0.92 eV, against a bar of 0.35 and 1.76 for predicting no change", "least_change_taken_as_resolved": "0.95 eV"}, "conduction offset": {"bar": "missed, with a mean error in a change of 0.70 eV, against a bar of 0.35 and 1.42 for predicting no change", "least_change_taken_as_resolved": "0.95 eV"}}}, "known_limit": "Our DFT code often warns that a k-mesh, which is shifted off Γ, lacks the crystal's symmetry. For 107 bulk crystals with that warning, the HSE06 gaps were within 0.1 eV of VASP's. Its effect on the slabs is untested.", "warnings": ["Nothing tests how far the two crystals would react in time, or whether this interface could be grown. Other faces, endings or oxygen contents can give very different values."], "substrate": {"formula": "NaInS2", "space_group": "R-3m", "lattice_lengths_A": [3.808, 3.808, 19.697], "face": "(10-14)", "cells_in_the_ending": 1, "outer_planes_before_relaxing": "NaInS₂, NaInS₂ at 2.8 Å", "on_the_relaxed_bare_face": "each element's outermost atom lies at a depth of 0.0 Å for S, 0.2 Å for Na and 0.4 Å for In", "hse06_gap_eV": 2.8, "r2scan_rvv10_gap_without_spin_orbit_coupling_eV": 2.29, "spin_orbit_coupling_included": true, "bare_ionisation_energy_eV": 6.07, "bare_electron_affinity_eV": 3.27}, "film": {"formula": "ZnAs2", "space_group": "P2_1/c", "lattice_lengths_A": [9.262, 7.651, 7.978], "face": "(100)", "cells_in_the_ending": 1, "outer_planes_before_relaxing": "Zn₂As₂, As₄ at 1.3 Å, Zn₂As₂ at 2.8 Å", "on_the_relaxed_bare_face": "each element's outermost atom lies at a depth of 0.0 Å for As and 0.5 Å for Zn", "note": "The lattice lengths are the unstrained crystal's, and the bare levels the strained film's.", "hse06_gap_eV": 0.88, "r2scan_rvv10_gap_without_spin_orbit_coupling_eV": 0.49, "spin_orbit_coupling_included": true, "bare_ionisation_energy_eV": 4.61, "bare_electron_affinity_eV": 3.73}, "fit": "1 cell of ZnAs₂(100) on 2 of NaInS₂(10-14), with [010] along [1-210], in 60.2 Å² and 128 atoms; the film is strained by −0.5% and −0.9% in the plane and +0.7% along its normal", "values": {"valence_offset_eV": 1.92, "conduction_offset_eV": -0.01, "work_of_separation_J_per_m2": 0.38, "shortest_distance_across_A": 2.53, "interface_dipole_eV": 0.45, "alignment": "between types I and II, as the two conduction edges are nearly level"}, "standard_errors": {}, "definitions": {"valence_offset_eV": "The film's valence edge less the substrate's.", "conduction_offset_eV": "The film's conduction edge less the substrate's.", "work_of_separation_J_per_m2": "The energy to part the interface into two relaxed slabs, with the film still strained.", "shortest_distance_across_A": "The shortest distance between an atom of the substrate and one of the film.", "interface_dipole_eV": "How far joining raises the film's levels against the substrate's, from where a common vacuum level puts them."}, "search": ["the learned potential PET-MAD, with D3's dispersion, relaxed 32 placings, and has a work of separation of 0.41 J/m² for this one", "NaInS₂ ends, before relaxing and in one cell of its face, in NaInS₂, NaInS₂ at 2.8 Å", "ZnAs₂ ends, before relaxing and in one cell of its face, in Zn₂As₂, As₄ at 1.3 Å, Zn₂As₂ at 2.8 Å"], "other_endings": [], "bonding": "shortest distance across 2.53 Å (Zn–S, the film's atom first); contacts within 1.17 times their covalent radii and 0.7 Å of both atoms' shortest: Zn–S 1.7 per nm² at 2.53 Å, As–Na 1.7 per nm² at 3.02 Å, As–In 1.7 per nm² at 3.05 Å, Zn–Na 1.7 per nm² at 3.31 Å", "structure": {"cell_A": [[7.615, 0.0, 0.0], [0.0, 7.902, 0.0], [0.0, 0.0, 60.48]], "symbols": "S Na In S S Na In S S Na In S S Na In S S Na In S S Na In S S Na In S S Na In S S Na In S S Na In S S Na In S S Na In S S Na In S S Na In S Zn Zn As As As As As As Zn Zn As As As As Zn Zn As As As As As As Zn Zn Zn Zn As As As As As As Zn Zn As As As As Zn Zn As As As As As As Zn Zn Zn Zn As As As As As As Zn Zn As As As As Zn Zn As As As As As As Zn Zn", "substrate_atoms": 56, "positions_from_the_learned_potential_A": [[1.91, 6.94, 7.76], [3.81, 4.76, 7.92], [3.81, 0.69, 8.2], [1.9, 2.56, 8.06], [3.81, 0.84, 10.73], [1.9, 6.6, 10.67], [1.9, 2.69, 10.71], [3.81, 4.49, 10.8], [1.9, 2.69, 13.37], [3.81, 0.56, 13.47], [3.81, 4.51, 13.47], [1.9, 6.34, 13.56], [3.81, 4.52, 16.11], [1.9, 2.4, 16.21], [1.9, 6.35, 16.21], [3.81, 0.27, 16.3], [1.9, 6.36, 18.85], [3.81, 4.23, 18.95], [3.81, 0.28, 18.95], [1.9, 2.11, 19.04], [3.81, 0.31, 21.63], [1.9, 6.11, 21.67], [1.91, 2.1, 21.68], [3.82, 3.98, 21.72], [1.9, 2.22, 24.38], [0.02, 0.04, 24.63], [0.08, 4.05, 24.22], [1.92, 5.84, 24.47], [5.72, 6.94, 7.76], [0.0, 4.76, 7.92], [0.0, 0.69, 8.2], [5.71, 2.56, 8.06], [0.0, 0.84, 10.73], [5.71, 6.6, 10.67], [5.71, 2.69, 10.71], [7.62, 4.49, 10.8], [5.71, 2.69, 13.37], [7.62, 0.56, 13.47], [7.62, 4.51, 13.47], [5.71, 6.34, 13.56], [7.62, 4.52, 16.11], [5.71, 2.4, 16.21], [5.71, 6.35, 16.21], [7.62, 0.27, 16.3], [5.71, 6.36, 18.85], [7.62, 4.23, 18.95], [7.62, 0.28, 18.95], [5.71, 2.11, 19.04], [7.61, 0.32, 21.64], [5.72, 6.1, 21.63], [5.71, 2.12, 21.68], [7.61, 3.98, 21.71], [5.7, 2.23, 24.31], [3.86, 0.01, 24.44], [3.77, 4.04, 24.27], [5.79, 5.58, 25.03], [0.01, 6.46, 52.18], [1.67, 2.51, 52.18], [6.93, 2.53, 52.72], [2.37, 6.48, 52.72], [6.58, 0.57, 51.28], [2.71, 4.52, 51.28], [6.61, 4.45, 51.24], [2.69, 0.5, 51.24], [4.64, 4.49, 49.81], [4.65, 0.54, 49.81], [0.81, 0.53, 49.67], [0.87, 4.48, 49.67], [4.68, 6.46, 48.45], [4.61, 2.51, 48.45], [0.86, 2.5, 48.3], [0.82, 6.45, 48.3], [6.48, 2.46, 46.89], [2.82, 6.41, 46.89], [6.5, 6.51, 46.86], [2.8, 2.56, 46.86], [6.01, 4.47, 45.57], [3.28, 0.52, 45.57], [5.76, 0.54, 45.49], [3.54, 4.49, 45.49], [7.35, 4.47, 43.54], [1.95, 0.52, 43.54], [7.09, 0.54, 43.46], [2.2, 4.49, 43.46], [6.6, 6.4, 42.17], [2.7, 2.45, 42.17], [6.63, 2.55, 42.14], [2.66, 6.51, 42.14], [4.65, 2.51, 40.7], [4.65, 6.46, 40.7], [0.81, 6.45, 40.59], [0.87, 2.5, 40.59], [4.67, 4.49, 39.34], [4.62, 0.54, 39.33], [0.84, 0.52, 39.22], [0.84, 4.47, 39.22], [6.48, 0.48, 37.78], [2.82, 4.43, 37.78], [6.5, 4.53, 37.75], [2.8, 0.58, 37.75], [6.01, 2.49, 36.46], [3.28, 6.44, 36.46], [5.76, 6.47, 36.39], [3.54, 2.52, 36.39], [7.35, 2.49, 34.43], [1.95, 6.44, 34.43], [7.09, 6.46, 34.35], [2.2, 2.51, 34.35], [6.6, 4.43, 33.07], [2.7, 0.47, 33.06], [6.63, 0.58, 33.03], [2.66, 4.53, 33.03], [4.65, 0.55, 31.61], [4.66, 4.5, 31.63], [0.8, 4.46, 31.47], [0.86, 0.51, 31.46], [4.81, 2.54, 30.26], [4.55, 6.47, 30.26], [0.8, 6.43, 30.12], [0.79, 2.49, 30.09], [6.43, 6.45, 28.73], [2.85, 2.46, 28.82], [6.53, 2.6, 28.53], [2.72, 6.36, 28.63], [6.16, 0.5, 27.27], [3.09, 4.32, 27.33], [5.54, 4.65, 27.28], [3.8, 0.48, 27.78]], "relaxed_positions_A": [[1.91, 6.94, 7.76], [3.81, 4.76, 7.92], [3.81, 0.69, 8.2], [1.9, 2.56, 8.06], [3.81, 0.84, 10.73], [1.9, 6.6, 10.67], [1.9, 2.69, 10.71], [3.81, 4.49, 10.8], [1.9, 2.69, 13.37], [3.81, 0.56, 13.47], [3.81, 4.51, 13.47], [1.9, 6.34, 13.56], [3.81, 4.52, 16.11], [1.9, 2.4, 16.21], [1.9, 6.35, 16.21], [3.81, 0.27, 16.3], [1.9, 6.36, 18.85], [3.81, 4.23, 18.95], [3.81, 0.28, 18.95], [1.9, 2.11, 19.04], [3.81, 0.29, 21.62], [1.9, 6.1, 21.68], [1.91, 2.1, 21.7], [3.81, 3.97, 21.73], [1.89, 2.19, 24.38], [0.03, 0.03, 24.65], [0.07, 4.03, 24.23], [1.9, 5.82, 24.44], [5.72, 6.94, 7.76], [0.0, 4.76, 7.92], [0.0, 0.69, 8.2], [5.71, 2.56, 8.06], [0.0, 0.84, 10.73], [5.71, 6.6, 10.67], [5.71, 2.69, 10.71], [7.62, 4.49, 10.8], [5.71, 2.69, 13.37], [7.62, 0.56, 13.47], [7.62, 4.51, 13.47], [5.71, 6.34, 13.56], [7.62, 4.52, 16.11], [5.71, 2.4, 16.21], [5.71, 6.35, 16.21], [7.62, 0.27, 16.3], [5.71, 6.36, 18.85], [7.62, 4.23, 18.95], [7.62, 0.28, 18.95], [5.71, 2.11, 19.04], [7.6, 0.31, 21.62], [5.72, 6.08, 21.71], [5.7, 2.12, 21.69], [7.61, 3.97, 21.69], [5.7, 2.21, 24.31], [3.87, -0.01, 24.49], [3.76, 4.04, 24.33], [5.78, 5.59, 24.96], [0.02, 6.45, 52.18], [1.67, 2.5, 52.18], [6.94, 2.52, 52.72], [2.37, 6.47, 52.72], [6.58, 0.56, 51.28], [2.72, 4.51, 51.28], [6.61, 4.44, 51.24], [2.69, 0.49, 51.25], [4.65, 4.48, 49.81], [4.65, 0.53, 49.81], [0.81, 0.52, 49.67], [0.88, 4.47, 49.67], [4.69, 6.45, 48.46], [4.62, 2.5, 48.46], [0.86, 2.49, 48.31], [0.83, 6.44, 48.31], [6.48, 2.45, 46.9], [2.82, 6.4, 46.9], [6.5, 6.5, 46.86], [2.8, 2.55, 46.86], [6.02, 4.46, 45.58], [3.29, 0.51, 45.58], [5.76, 0.53, 45.5], [3.54, 4.48, 45.5], [7.35, 4.46, 43.54], [1.95, 0.51, 43.54], [7.1, 0.53, 43.46], [2.21, 4.48, 43.46], [6.6, 6.39, 42.18], [2.7, 2.44, 42.18], [6.64, 2.54, 42.14], [2.67, 6.5, 42.14], [4.65, 2.5, 40.7], [4.65, 6.46, 40.7], [0.81, 6.44, 40.59], [0.88, 2.49, 40.59], [4.68, 4.48, 39.34], [4.63, 0.53, 39.34], [0.85, 0.51, 39.23], [0.84, 4.46, 39.23], [6.48, 0.47, 37.79], [2.82, 4.42, 37.79], [6.5, 4.52, 37.76], [2.8, 0.57, 37.75], [6.02, 2.48, 36.47], [3.29, 6.44, 36.47], [5.76, 6.46, 36.39], [3.54, 2.51, 36.39], [7.35, 2.48, 34.43], [1.95, 6.43, 34.43], [7.1, 6.45, 34.35], [2.21, 2.5, 34.35], [6.6, 4.42, 33.07], [2.7, 0.46, 33.07], [6.64, 0.57, 33.03], [2.67, 4.52, 33.03], [4.66, 0.54, 31.59], [4.66, 4.49, 31.6], [0.81, 4.45, 31.49], [0.87, 0.51, 31.48], [4.8, 2.52, 30.22], [4.55, 6.45, 30.22], [0.81, 6.43, 30.14], [0.79, 2.48, 30.11], [6.45, 6.45, 28.71], [2.84, 2.47, 28.79], [6.54, 2.56, 28.51], [2.73, 6.35, 28.6], [6.16, 0.48, 27.24], [3.12, 4.32, 27.29], [5.58, 4.61, 27.29], [3.78, 0.48, 27.76]], "largest_force_eV_per_A": 0.076}, "run_times": ["structure search with the learned potential PET-MAD and D3 (128 atoms): 219 s on 16 vCPUs (AMD EPYC).", "r²SCAN+rVV10 potentials and edges of a bulk crystal in our DFT code, 2 runs (4 to 24 atoms): 4 to 14 s each on 16 vCPUs (AMD EPYC).", "HSE06 band edges of a bulk crystal in our DFT code (4 atoms): 7 s on 16 vCPUs (AMD EPYC).", "HSE06 band edges of a bulk crystal in our DFT code (24 atoms): 10 s on 60 vCPUs (AMD EPYC).", "r²SCAN+rVV10 relaxation of a slab in our DFT code, 3 runs (56 to 128 atoms): 19 to 239 s each on 16 vCPUs (AMD EPYC, Intel Xeon).", "r²SCAN+rVV10 single point of a slab in our DFT code, 3 runs (56 to 128 atoms): 38 to 325 s each on 16 vCPUs (AMD EPYC, Intel Xeon)."]}